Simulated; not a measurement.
{"series": "Diffusion of Sb along the Σ3 (111)[1-10] symmetric tilt boundary of metals", "what_changes": "the host", "about": "These values are gathered from the members' own records, and the series may have further members that aren't given here. A pair of members is compared in the methods that have both. The methods disagree on it if two put it in opposite orders, each by more than any stated margin, and it's otherwise too close to tell if one is within that margin. Signs are counted likewise. A percentage is null where the mean size is within the margin. Agreement between methods doesn't show that they're right.", "quantities": [{"quantity": "activation energy in the easiest direction, in eV", "methods_and_checks": ["r²SCAN forms and saddles in the DFT code, from a learned potential's search, with the other methods as single points on those structures, scaled to their own lattices. They're at 0 K, with one defect in a small periodic cell. Each activation energy counts from the lowest state in its own cell, so a boundary that binds the mover can have a higher one than the crystal and still carry more. H, B, C, N and O were made to travel only as interstitials. This sort missed its lab check, of activation energies in metals. Differences between guests in one metal were off by 0.41 eV, or 148% of their measured size. Differences between metals' self-diffusion were off by 0.50 eV, or 54% of their measured size. Most guests' measurements are of the triple product, which includes segregation, and were compared with the route's top over the guest in the perfect crystal. The median of three of our higher-energy boundaries stood for a polycrystal. Each was taken in its easiest direction, though a real polycrystal needs the harder ones too."], "members": [{"member": "Cu (fcc)", "r²SCAN": 1.6, "PBEsol": 1.71, "RPBE": 1.38}, {"member": "Mo (bcc)", "r²SCAN": 2.04, "PBEsol": 1.77, "RPBE": 1.75}], "agreement": {"margin": 0.05, "all methods": {"on_each_member's_sign": {"agree": 2, "disagree": 0}, "on_each_pair's_order": {"agree": 1, "disagree": 0}}, "PBEsol against r²SCAN": {"on_each_member's_sign": {"agree": 2, "disagree": 0}, "on_each_pair's_order": {"agree": 1, "disagree": 0}, "mean_difference": -0.08, "mean_absolute_difference_as_percent_of_the_mean_size": 10.4, "mean_absolute_difference_in_changes_between_members_as_percent_of_their_mean_size": 86.4}, "RPBE against r²SCAN": {"on_each_member's_sign": {"agree": 2, "disagree": 0}, "on_each_pair's_order": {"agree": 1, "disagree": 0}, "mean_difference": -0.255, "mean_absolute_difference_as_percent_of_the_mean_size": 14.0, "mean_absolute_difference_in_changes_between_members_as_percent_of_their_mean_size": 15.9}}}, {"quantity": "segregation energy of the lowest state, in eV (negative where it's bound)", "methods_and_checks": ["r²SCAN forms and saddles in the DFT code, from a learned potential's search, with the other methods as single points on those structures, scaled to their own lattices. They're at 0 K, with one defect in a small periodic cell. Each activation energy counts from the lowest state in its own cell, so a boundary that binds the mover can have a higher one than the crystal and still carry more. H, B, C, N and O were made to travel only as interstitials. This sort missed its lab check, of activation energies in metals. Differences between guests in one metal were off by 0.41 eV, or 148% of their measured size. Differences between metals' self-diffusion were off by 0.50 eV, or 54% of their measured size. Most guests' measurements are of the triple product, which includes segregation, and were compared with the route's top over the guest in the perfect crystal. The median of three of our higher-energy boundaries stood for a polycrystal. Each was taken in its easiest direction, though a real polycrystal needs the harder ones too."], "members": [{"member": "Cu (fcc)", "r²SCAN": 0.0, "PBEsol": 0.0, "RPBE": 0.01}, {"member": "Mo (bcc)", "r²SCAN": -1.18, "PBEsol": -1.03, "RPBE": -1.09}], "agreement": {"margin": 0.05, "all methods": {"on_each_member's_sign": {"agree": 1, "disagree": 0, "too_close_to_tell": 1}, "on_each_pair's_order": {"agree": 1, "disagree": 0}}, "PBEsol against r²SCAN": {"on_each_member's_sign": {"agree": 1, "disagree": 0, "too_close_to_tell": 1}, "on_each_pair's_order": {"agree": 1, "disagree": 0}, "mean_difference": 0.075, "mean_absolute_difference_as_percent_of_the_mean_size": 12.7, "mean_absolute_difference_in_changes_between_members_as_percent_of_their_mean_size": 12.7}, "RPBE against r²SCAN": {"on_each_member's_sign": {"agree": 1, "disagree": 0, "too_close_to_tell": 1}, "on_each_pair's_order": {"agree": 1, "disagree": 0}, "mean_difference": 0.05, "mean_absolute_difference_as_percent_of_the_mean_size": 8.5, "mean_absolute_difference_in_changes_between_members_as_percent_of_their_mean_size": 6.8}}}, {"quantity": "activation energy in the easiest direction less the perfect crystal's, in eV", "methods_and_checks": ["r²SCAN forms and saddles in the DFT code, from a learned potential's search, with the other methods as single points on those structures, scaled to their own lattices. They're at 0 K, with one defect in a small periodic cell. Each activation energy counts from the lowest state in its own cell, so a boundary that binds the mover can have a higher one than the crystal and still carry more. H, B, C, N and O were made to travel only as interstitials. This sort missed its lab check, of activation energies in metals. Differences between guests in one metal were off by 0.41 eV, or 148% of their measured size. Differences between metals' self-diffusion were off by 0.50 eV, or 54% of their measured size. Most guests' measurements are of the triple product, which includes segregation, and were compared with the route's top over the guest in the perfect crystal. The median of three of our higher-energy boundaries stood for a polycrystal. Each was taken in its easiest direction, though a real polycrystal needs the harder ones too."], "members": [{"member": "Cu (fcc)"}, {"member": "Mo (bcc)", "r²SCAN": -2.14, "PBEsol": -2.25, "RPBE": -1.99}]}, {"quantity": "activation energy of that mover's dilute flux in the easiest direction less the perfect crystal's, in eV (with the segregation energy counted)", "methods_and_checks": ["r²SCAN forms and saddles in the DFT code, from a learned potential's search, with the other methods as single points on those structures, scaled to their own lattices. They're at 0 K, with one defect in a small periodic cell. Each activation energy counts from the lowest state in its own cell, so a boundary that binds the mover can have a higher one than the crystal and still carry more. H, B, C, N and O were made to travel only as interstitials. This sort missed its lab check, of activation energies in metals. Differences between guests in one metal were off by 0.41 eV, or 148% of their measured size. Differences between metals' self-diffusion were off by 0.50 eV, or 54% of their measured size. Most guests' measurements are of the triple product, which includes segregation, and were compared with the route's top over the guest in the perfect crystal. The median of three of our higher-energy boundaries stood for a polycrystal. Each was taken in its easiest direction, though a real polycrystal needs the harder ones too."], "members": [{"member": "Cu (fcc)"}, {"member": "Mo (bcc)", "r²SCAN": -3.32, "PBEsol": -3.28, "RPBE": -3.08}]}]}